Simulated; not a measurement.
{"property": "segregation of a dopant, solute or vacancy to a planar fault", "host": "GaSb", "host_structure": "zinc-blende", "fault": "coherent twin boundary on (1 1 1)", "guest": "Zn on a site of Ga, at a charge of −1", "series": ["Guests on sites of Ga at the coherent twin boundary on (1 1 1) in zinc-blende GaSb"], "definition": "A segregation energy is that of the cell with the guest at a site, less that with it at the reference, 8.4 Å from the fault's middle. A negative one means that the fault binds the guest. The twin is a rotated one, which keeps the crystal's polarity. The cell has a uniform background of opposite charge, and no free carriers. The record is for this charge alone, which needn't be the stable one. The fault is polar: in r²SCAN an electron's potential energy steps by −0.009 eV across it, as the height rises towards the cation face. So a negative guest lies 0.009 eV higher anywhere below the fault, until free carriers screen the step. Its energies are shifted to count from the crystal on the other side, with the repeated cell's own field taken out. Every method takes r²SCAN's step, so they agree more than they otherwise would.", "method": "r²SCAN, with plane waves and PAW, in a fixed periodic cell of 240 sites, in which the faults lie 18 Å apart and the guest 15.0 Å from its images. The learned potential PET-MAD, which knows no charge, relaxed 20 starts, with the guest or its neighbours pushed off each site. r²SCAN relaxed every atom, from each ideal site, shaken and without symmetry. The plane waves faded out smoothly about a cutoff of 360 eV, with Gaussian smearing of 0.01 eV, and energies are taken to zero width. The k-mesh was 2×2×1, shifted off Γ. The DFT code's search for lower electronic states ran on each final structure, and included magnetic ones. HSE06 and PBEsol repeated the main sites as single points on r²SCAN's structures, at 300 and 300 eV. The structures were scaled by 0.997 for PBEsol, which brings the pure host to that functional's own volume. There is no spin–orbit coupling, and no vibration or temperature. Neighbours are listed out to 3.24 Å, or to 1.22 times the nearest one's distance if that is more.", "known_errors": "No segregation energy has been checked against a measurement. Wider or longer cells moved ten guests' energies by 0.003 eV (3%) on average, and at most by 0.019. A search with about three times the starts, and harder shakes, changed one of 32 cases drawn at random by over 0.01 eV: an interstitial H, by 0.08. None of those guests had a lone pair.", "segregation_energy_on_the_site_nearest_the_fault's_middle_eV": {"r2SCAN": 0.018, "HSE06": 0.013, "PBEsol": 0.021}, "agreement": "The methods agree on the sign. They span 0.008, or 46% of their mean size.", "lowest_site_near_the_fault": {"height_ang": -4.88, "segregation_energy_eV": {"r2SCAN": 0.008, "HSE06": 0.008, "PBEsol": 0.008}}, "sites": [{"height_ang": -1.34, "segregation_energy_eV": {"r2SCAN": 0.018, "HSE06": 0.013, "PBEsol": 0.021}, "r2SCAN": {"without_the_guest": {"stacking": "hexagonal", "neighbours_ang": "3 Sb at 2.657, 1 Sb at 2.672", "bader_charge_e": 0.38}, "neighbours_ang": "3 Sb at 2.619, 1 Sb at 2.635", "move_off_the_site_ang": 0.0, "bader_charge_e": 0.34, "gap_on_a_mesh_that_misses_the_band_edges_eV": 1.0}}, {"height_ang": 2.22, "segregation_energy_eV": {"r2SCAN": 0.014, "HSE06": 0.012, "PBEsol": 0.014}, "r2SCAN": {"without_the_guest": {"stacking": "cubic", "neighbours_ang": "4 Sb at 2.655", "bader_charge_e": 0.38}, "neighbours_ang": "4 Sb at 2.619", "move_off_the_site_ang": 0.01, "bader_charge_e": 0.33, "gap_on_a_mesh_that_misses_the_band_edges_eV": 1.0}}, {"height_ang": -4.88, "segregation_energy_eV": {"r2SCAN": 0.008, "HSE06": 0.008, "PBEsol": 0.008}, "r2SCAN": {"without_the_guest": {"stacking": "cubic", "neighbours_ang": "4 Sb at 2.655", "bader_charge_e": 0.38}, "neighbours_ang": "4 Sb at 2.616", "move_off_the_site_ang": 0.0, "bader_charge_e": 0.33, "gap_on_a_mesh_that_misses_the_band_edges_eV": 1.01}}, {"height_ang": 5.76, "segregation_energy_eV": {"r2SCAN": 0.002}, "r2SCAN": {"without_the_guest": {"stacking": "cubic", "neighbours_ang": "4 Sb at 2.655", "bader_charge_e": 0.38}, "neighbours_ang": "4 Sb at 2.616", "move_off_the_site_ang": 0.0, "bader_charge_e": 0.33, "gap_on_a_mesh_that_misses_the_band_edges_eV": 1.01}}, {"height_ang": -8.42, "role": "the reference", "stands_at_eV": 0.008, "r2SCAN": {"without_the_guest": {"stacking": "cubic", "neighbours_ang": "4 Sb at 2.655", "bader_charge_e": 0.38}, "neighbours_ang": "4 Sb at 2.616", "move_off_the_site_ang": 0.0, "bader_charge_e": 0.33, "gap_on_a_mesh_that_misses_the_band_edges_eV": 1.01}}], "clean_fault_r2SCAN": {"energy_mJ_per_m2": 21.5, "expansion_along_the_normal_ang": 0.014, "volume_for_each_site_ang3": 28.85}, "perfect_crystal_r2SCAN": {"space_group": "F-43m (216)", "unstrained_cell_to_which_the_indices_refer": {"a_ang": 6.132, "b_ang": 6.132, "c_ang": 6.132, "alpha": 90.0, "beta": 90.0, "gamma": 90.0}, "bulk_modulus_at_fixed_shape_and_sites_GPa": 54, "unstrained_gap_eV": 0.42}, "structures_r2SCAN": {"about": "The atoms are those nearest the guest, in Å from it, with z along the fault's normal.", "cell_ang": [[13.009, -7.511, 0.0], [0.0, 15.021, 0.0], [0.0, 0.0, 35.433]], "at_a_height_of_-1.34_ang": ["Zn 0.000 0.000 0.000", "Sb 2.135 1.233 -0.881", "Sb -0.002 -2.467 -0.881", "Sb -2.137 1.233 -0.880", "Sb -0.002 0.000 2.635", "Ga 2.183 3.728 -0.028", "Ga 4.319 0.027 -0.029", "Ga 2.136 -3.755 -0.029", "Ga -2.137 -3.755 -0.028", "Ga -2.184 3.728 -0.028", "Ga -4.321 0.028 -0.028", "Ga 2.181 1.259 -3.514", "Ga 0.000 -2.519 -3.514", "Ga -2.182 1.260 -3.513", "Ga 2.138 1.235 3.556", "Ga -0.002 -2.472 3.556", "Ga -2.143 1.235 3.556"], "at_the_reference": ["Zn 0.000 0.000 0.000", "Sb 2.137 1.233 -0.869", "Sb -0.001 -2.468 -0.869", "Sb -2.138 1.234 -0.868", "Sb -0.002 0.000 2.618", "Ga 2.139 -1.235 3.537", "Ga 2.182 1.259 -3.504", "Ga -2.141 -1.234 3.538", "Ga -0.001 2.471 3.538", "Ga -2.181 1.259 -3.503", "Ga 0.001 -2.519 -3.504", "Ga 2.183 3.728 -0.019", "Ga 4.320 0.026 -0.020", "Ga -2.137 -3.754 -0.019", "Ga 2.137 -3.754 -0.021", "Ga -4.321 0.027 -0.019", "Ga -2.183 3.728 -0.019"]}, "run_times": ["r²SCAN relaxation of the perfect crystal, in the DFT code (2 atoms): 9 s on 8 vCPUs (AMD EPYC).", "r²SCAN relaxation of a fault, with single points of it and of the perfect crystal, in the DFT code, 2 runs (20 to 40 atoms): 244 to 371 s each on 16 vCPUs (AMD EPYC, Intel Xeon).", "a search of a guest's sites and forms on the learned potential PET-MAD (240 atoms): 99 s on 16 vCPUs (AMD EPYC).", "r²SCAN runs of the wide cell without a guest, in the DFT code, 2 runs (240 atoms): 82 to 748 s each on 16 vCPUs (Intel Xeon).", "r²SCAN relaxation and single point of a guest at one site, in the DFT code, 5 runs (240 atoms): 763 to 2,261 s each on 16 vCPUs (AMD EPYC, Intel Xeon).", "HSE06 single points on r²SCAN's structures, in the DFT code (240 atoms): 5,048 s on 32 vCPUs (AMD EPYC).", "PBEsol search for the perfect crystal's volume, in the DFT code (2 atoms): 5 s on 8 vCPUs (AMD EPYC).", "PBEsol single points on r²SCAN's structures, in the DFT code, 4 runs (240 atoms): 642 to 723 s each on 16 vCPUs (AMD EPYC 9755, Intel Xeon 6975P-C)."]}